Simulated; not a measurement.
{"series": "Adsorption of InMe3 on bare TiO₂ and SrTiO₃", "what_changes": "the form and face", "about": "These values are gathered from the members' own records, and the series may have further members that aren't given here. A pair of members is compared in the methods that have both. The methods disagree on it if two put it in opposite orders, each by more than any stated margin, and it's otherwise too close to tell if one is within that margin. Signs are counted likewise. A percentage is null where the mean size is within the margin. Agreement between methods doesn't show that they're right.", "quantities": [{"quantity": "adsorption energy, in eV", "methods_and_checks": ["Plane-wave PAW DFT, with one adsorbate in a periodic slab's cell. A learned potential proposed the poses, r²SCAN+rVV10 relaxed the best, and the other functionals took its lowest structure, which they relaxed again on metals and left as it was elsewhere, so another form may be lower in them. Each value is for the lowest structure found in which the adsorbate stays whole, counted from the clean slab and the free adsorbate, and is negative for binding. A member that reacted in every start, or in effect in its lowest structure, is missing. Reactions weren't searched for and no barrier was calculated, so a member with no remark on a lower product may be only metastable too. Members can also differ in their cell, as each one's coverage shows, and unlike surfaces in their slab's thickness and in how fully they're ended."], "members": [{"member": "bare rutile TiO₂(110)", "note": "0.9 per nm²; In partly bonded to the surface's O at 2.49 Å; the search also met a lower product of a reaction, at -1.52 eV in r²SCAN+rVV10; that product may have a partly filled band, so its energy may depend more than usual on the coverage; its class is unchecked against measurements; its own record has a doubt", "r²SCAN+rVV10": -1.05, "rev-vdW-DF2": -0.79, "RPBE-D3": -0.98, "HSE06-D3": -1.16, "ωB97M-V": -1.05}, {"member": "bare anatase TiO₂(101)", "note": "0.9 per nm²; In bonded to the surface's O at 2.35 Å; its class is unchecked against measurements", "r²SCAN+rVV10": -1.2, "rev-vdW-DF2": -0.89, "RPBE-D3": -1.02, "HSE06-D3": -1.28, "ωB97M-V": -1.18}, {"member": "bare anatase TiO₂(001)", "note": "0.8 per nm²; C bonded to the surface's Ti at 2.15 Å, with 1 In–C bond much stretched, with 1 Ti–O bond of the slab opened; counted from a metastable form of the clean slab; the search also met a lower product of a reaction, at -2.66 eV in r²SCAN+rVV10; its class is unchecked against measurements; its own record has a doubt", "r²SCAN+rVV10": -1.91, "rev-vdW-DF2": -1.55, "RPBE-D3": -1.57, "HSE06-D3": -2.09, "ωB97M-V": -1.85}, {"member": "bare tetragonal SrTiO₃(001), SrO-ended", "note": "0.8 per nm²; In bonded to the surface's O at 2.14 Å; its class is unchecked against measurements", "r²SCAN+rVV10": -2.21, "rev-vdW-DF2": -1.83, "RPBE-D3": -1.91, "HSE06-D3": -2.4, "ωB97M-V": -2.22}], "agreement": {"margin": 0.05, "all methods": {"on_each_member's_sign": {"agree": 4, "disagree": 0}, "on_each_pair's_order": {"agree": 5, "disagree": 0, "too_close_to_tell": 1}}, "rev-vdW-DF2 against r²SCAN+rVV10": {"on_each_member's_sign": {"agree": 4, "disagree": 0}, "on_each_pair's_order": {"agree": 6, "disagree": 0}, "mean_difference": 0.327, "mean_absolute_difference_as_percent_of_the_mean_size": 20.6, "mean_absolute_difference_in_changes_between_members_as_percent_of_their_mean_size": 9.8}, "RPBE-D3 against r²SCAN+rVV10": {"on_each_member's_sign": {"agree": 4, "disagree": 0}, "on_each_pair's_order": {"agree": 5, "disagree": 0, "too_close_to_tell": 1}, "mean_difference": 0.222, "mean_absolute_difference_as_percent_of_the_mean_size": 14.0, "mean_absolute_difference_in_changes_between_members_as_percent_of_their_mean_size": 22.2}, "HSE06-D3 against r²SCAN+rVV10": {"on_each_member's_sign": {"agree": 4, "disagree": 0}, "on_each_pair's_order": {"agree": 6, "disagree": 0}, "mean_difference": -0.14, "mean_absolute_difference_as_percent_of_the_mean_size": 8.8, "mean_absolute_difference_in_changes_between_members_as_percent_of_their_mean_size": 9.5}, "ωB97M-V against r²SCAN+rVV10": {"on_each_member's_sign": {"agree": 4, "disagree": 0}, "on_each_pair's_order": {"agree": 6, "disagree": 0}, "mean_difference": 0.0175, "mean_absolute_difference_as_percent_of_the_mean_size": 1.4, "mean_absolute_difference_in_changes_between_members_as_percent_of_their_mean_size": 5.5}}}]}